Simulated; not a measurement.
{"material": "R3m InSe(0001) on R-3m GaGeTe(0001)", "family": "junctions of semiconductors and insulators", "design": {"substrate": "GaGeTe", "film": "InSe R3m", "fit": 1}, "method": "One abrupt interface between two stoichiometric slabs in vacuum, at 0 K, with the film strained to the substrate. Indices are on the axes of each space group's standard setting. Each crystal was relaxed beforehand in r²SCAN+rVV10 in VASP. The learned potential PET-MAD ranked its faces and endings, and with D3 chose the arrangement, and but for magnetic metals and some other magnets set the film's thinning and inner displacements and each slab's far face, which DFT holds as they are. r²SCAN+rVV10 in our DFT code (PAW, 480 eV, dipole correction) relaxed up to 6 Å on each side of the interface, and the same atoms of each slab alone, for up to three pairs of endings. The values are those of the pair with the highest work of separation less the cost of its two cuts, which is the potential's less what the bare slabs gain in DFT. Band edges are those of the unstrained bulk crystals in HSE06, plus any spin–orbit shift from r²SCAN in VASP, lined up by the atoms' potentials in each slab's middle, and followed to the interface along any field there.", "check_against_measurements": {"summary": "The valence offsets were compared with published measurements on 103 pairs, whatever face was measured, and the conduction offsets on 40, many of them derived from measured gaps. They were 0.91 and 0.93 eV off (root mean square). Half of the valence offsets were within 0.38 eV, but 19 missed by over 1 eV, and the worst by 3.9 eV. Sorted afterwards, those with a face that is said to be made neutral by a partly filled plane, or with a warning of a field, did no better than predicting no change, and those with a gap of over 6 eV were about 1.2 eV off. The work and the dipole are unchecked. About a fifth of the library was added after this comparison: most of its magnets, ordered alloys and semimetals, every crystal of over 24 atoms, and those with Pr, Nd or a noble gas.", "properties": {"valence offset": {"bar": "missed, with a mean error in a change of 0.92 eV, against a bar of 0.35 and 1.76 for predicting no change", "least_change_taken_as_resolved": "0.95 eV"}, "conduction offset": {"bar": "missed, with a mean error in a change of 0.70 eV, against a bar of 0.35 and 1.42 for predicting no change", "least_change_taken_as_resolved": "0.95 eV"}}}, "known_limit": "Our DFT code often warns that a k-mesh, which is shifted off Γ, lacks the crystal's symmetry. For 107 bulk crystals with that warning, the HSE06 gaps were within 0.1 eV of VASP's. Its effect on the slabs is untested.", "warnings": ["Spin–orbit coupling may close or invert GaGeTe's gap, which these edges don't allow for, so they may be out by a few tenths of an eV.", "Nothing tests how far the two crystals would react in time, or whether this interface could be grown. Other faces, endings or oxygen contents can give very different values."], "caution": "Some of these results are doubtful; see the notes after them.", "substrate": {"formula": "GaGeTe", "space_group": "R-3m", "lattice_lengths_A": [4.054, 4.054, 35.182], "face": "(0001)", "cells_in_the_ending": 1, "outer_planes_before_relaxing": "Te, Ga at 1.3 Å", "on_the_relaxed_bare_face": "each element's outermost atom lies at a depth of 0.0 Å for Te, 1.3 Å for Ga and 3.7 Å for Ge", "hse06_gap_eV": 0.8, "r2scan_rvv10_gap_without_spin_orbit_coupling_eV": 0.51, "spin_orbit_coupling_included": true, "bare_ionisation_energy_eV": 4.62, "bare_electron_affinity_eV": 3.82}, "film": {"formula": "InSe", "space_group": "R3m", "lattice_lengths_A": [4.022, 4.022, 25.297], "face": "(0001)", "cells_in_the_ending": 1, "outer_planes_before_relaxing": "Se, In at 1.3 Å", "on_the_relaxed_bare_face": "each element's outermost atom lies at a depth of 0.0 Å for Se and 1.3 Å for In", "note": "The lattice lengths are the unstrained crystal's, and the bare levels the strained film's.", "hse06_gap_eV": 1.12, "r2scan_rvv10_gap_without_spin_orbit_coupling_eV": 0.8, "spin_orbit_coupling_included": true, "bare_ionisation_energy_eV": 5.69, "bare_electron_affinity_eV": 4.56}, "fit": "1 cell of InSe(0001) on 1 of GaGeTe(0001), with [11-20] along [1-210], in 14.2 Å² and 24 atoms; the film is strained by +0.8% and +0.8% in the plane and −0.4% along its normal", "values": {"valence_offset_eV": -0.93, "conduction_offset_eV": -0.61, "work_of_separation_J_per_m2": 0.26, "shortest_distance_across_A": 4.0, "interface_dipole_eV": 0.13, "alignment": "staggered (type II), with the lower conduction edge in InSe and the higher valence edge in GaGeTe"}, "standard_errors": {"valence_offset_eV": 0.2, "conduction_offset_eV": 0.2, "interface_dipole_eV": 0.2}, "definitions": {"valence_offset_eV": "The film's valence edge less the substrate's.", "conduction_offset_eV": "The film's conduction edge less the substrate's.", "work_of_separation_J_per_m2": "The energy to part the interface into two relaxed slabs, with the film still strained.", "shortest_distance_across_A": "The shortest distance between an atom of the substrate and one of the film.", "interface_dipole_eV": "How far joining raises the film's levels against the substrate's, from where a common vacuum level puts them.", "standard_errors": "Rough allowances for tied endings, a field in a slab, charge in r²SCAN's bands or a semimetal's gap on the k-mesh. They aren't statistical, and leave out the method's own error."}, "search": ["the learned potential PET-MAD, with D3's dispersion, relaxed 32 placings, and has a work of separation of 0.29 J/m² for this one", "GaGeTe ends, before relaxing and in one cell of its face, in Te, Ga at 1.3 Å", "InSe ends, before relaxing and in one cell of its face, in Se, In at 1.3 Å"], "other_endings": [], "bonding": "shortest distance across 4.00 Å (Se–Te, the film's atom first); contacts within 1.17 times their covalent radii and 0.7 Å of both atoms' shortest: none", "structure": {"cell_A": [[4.054, 0.0, 0.0], [-2.027, 3.511, 0.0], [0.0, 0.0, 60.48]], "symbols": "Te Ga Ge Ge Ga Te Te Ga Ge Ge Ga Te Se In In Se Se In In Se Se In In Se", "substrate_atoms": 12, "positions_from_the_learned_potential_A": [[0.01, 0.0, 7.63], [2.03, 1.17, 8.88], [2.03, 1.17, 11.31], [0.0, 2.34, 12.12], [-0.0, 2.34, 14.54], [2.03, 3.51, 15.8], [0.0, 2.34, 19.37], [2.03, 3.51, 20.63], [2.03, 3.51, 23.05], [2.03, 1.17, 23.86], [2.03, 1.17, 26.29], [-0.0, 2.34, 27.54], [0.02, 2.35, 52.85], [2.05, 1.18, 51.6], [2.05, 1.17, 48.8], [0.02, 2.34, 47.55], [2.05, 1.17, 44.45], [0.02, 0.0, 43.2], [0.02, 0.0, 40.41], [2.05, 1.17, 39.16], [0.02, 0.0, 36.06], [0.02, 2.34, 34.81], [0.03, 2.34, 32.01], [0.03, 0.0, 30.75]], "relaxed_positions_A": [[0.01, 0.0, 7.63], [2.03, 1.17, 8.88], [2.03, 1.17, 11.31], [0.0, 2.34, 12.12], [0.0, 2.34, 14.54], [2.03, 3.51, 15.8], [0.0, 2.34, 19.37], [2.03, 3.51, 20.63], [2.03, 3.51, 23.05], [2.03, 1.17, 23.85], [2.03, 1.17, 26.27], [0.0, 2.34, 27.53], [0.02, 2.35, 52.86], [2.05, 1.18, 51.6], [2.05, 1.17, 48.81], [0.02, 2.34, 47.56], [2.05, 1.17, 44.46], [0.02, 0.0, 43.21], [0.02, 0.0, 40.41], [2.05, 1.17, 39.16], [0.02, 0.0, 36.06], [0.02, 2.34, 34.82], [0.02, 2.34, 32.03], [0.02, 0.0, 30.78]], "largest_force_eV_per_A": 0.013}, "notes_on_the_results": {"warnings": ["In r²SCAN's narrower gaps the two crystals' bands overlap, so charge that passes between them may make the offsets too small."]}, "run_times": ["structure search with the learned potential PET-MAD and D3 (24 atoms): 59 s on 16 vCPUs (Intel Xeon).", "r²SCAN+rVV10 potentials and edges of a bulk crystal in our DFT code, 2 runs (4 to 6 atoms): 5 to 8 s each on 16 vCPUs (AMD EPYC, Intel Xeon).", "HSE06 band edges of a bulk crystal in our DFT code, 2 runs (4 to 6 atoms): 13 to 15 s each on 16 vCPUs (AMD EPYC).", "r²SCAN+rVV10 relaxation of a slab in our DFT code, 3 runs (12 to 24 atoms): 16 to 46 s each on 16 vCPUs (AMD EPYC, Intel Xeon).", "r²SCAN+rVV10 single point of a slab in our DFT code, 3 runs (12 to 24 atoms): 6 to 26 s each on 16 vCPUs (AMD EPYC)."]}